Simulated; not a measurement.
{"property": "binding of a point defect to a dislocation", "host": "Al", "host_structure": "fcc", "dislocation": "1/2⟨110⟩ 60° dislocation", "burgers_vector": "1/2⟨110⟩, 2.84 Å long", "line": "⟨110⟩", "glide_plane": "{111}", "defect": "interstitial He", "series": ["Interstitials at the 1/2⟨110⟩ 60° dislocation in Al, by defect", "Interstitial He at the dislocations of Al, by dislocation", "Interstitial He at the 1/2⟨110⟩ 60° dislocation in fcc elements, by host"], "definition": "The defect's energy in the perfect crystal less that at its best place found at the core, each over the same cell without it, so that a positive value means attraction. The defect is defined by the atoms added and removed, and may take any shape.", "cell": "A periodic cell of 630 atoms, 8.5 Å long along the line, has two straight dislocations of opposite sign. Each lies 24 Å from the nearest other, and the cell was strained to cancel its mean normal stresses across the line, which leaves shear stresses of up to 0.4 GPa. Like dislocations repeat every 43 Å on a glide plane, which makes a split or spread core narrower than a lone one. One dislocation takes the defect.", "method": "Plane-wave PAW DFT in our DFT code, at 0 K, with no vibrations or spin–orbit coupling. Every run has a cutoff of 330 eV (the middle of its fade, and below the program's default for many elements) and Gaussian smearing of 0.25 eV. PBEsol relaxed the structures, at its own lattice. The values in r²SCAN and RPBE are single points on those, scaled to each one's own volume. Each supercell's energy follows our DFT code's search for lower electronic states, magnetic ones included. The reference is a perfect supercell of 243 atoms with the same length along the line. Forces are under 0.02 eV/Å, with the atoms over 11 Å across the line from the defect held, on a 1×1×2 k-mesh that is shifted by a quarter step. Half-shifted meshes of 2×2×7 and 3×3×7 in the two cells, run from the same moments with no new search, change PBEsol's binding by +0.02 eV, which is added to each method's value. They also decide between places within 0.08 eV.", "search": "At the core the learned potential PET-MAD made 72 relaxations, from unlike hollows and other places and from random leaps. DFT relaxed 3 structures: the lowest of those. The perfect crystal was searched likewise, with 3 in DFT.", "known_errors": "This kind of calculation narrowly missed its check against measurements. r²SCAN gave 9 of 13 bindings within a factor of 1.5 (median error 18%), while H in Al, N in Fe, O in Ta and Ag in Al were 36 to 70% too weak. Differences between like cases had 13 of 16 signs right, but a median error of 53%, where 50% was allowed. That covers only the hosts Al, Fe, Ni, Cu, Ag, Ta and W. In a test with embedded-atom potentials, this cell bound a vacancy 15% more strongly in Al and 26% more strongly in Cu than a cell over twice as wide. In 5 DFT repeats, a line at least half as long again changed the binding by 0.015 eV (3%) on average. In 11 random cases, a search twice as wide and from another seed changed none by over 0.03 eV (3%). On nine bindings in Al, Cu, Mo and W, eight of them in smaller cells, r²SCAN in VASP differed by 0.012 eV (2%) on average, and by at most 0.035 eV (9%). On 27 in Al, Nb and Ta it differed by 0.029 eV (4%) on average, and most for Fe, whose moments differed too: by 0.12 eV (14%) in Ta, and by 0.23 eV in Nb, where our DFT code found no binding. In 58 tests of r²SCAN, PBEsol and RPBE on small cells, these settings gave forces within 0.5% of those at 600 eV with the default cores.", "binding_energy_eV": {"PBEsol": 1.09, "r²SCAN": 1.36, "RPBE": 1.19}, "agreement": "All find attraction. They span 0.27 eV, or 22% of their mean size.", "structures_in_PBEsol": {"about": "Of the main states. Atoms are given in Å from the guest, with z along the line, and at the core y normal to {111}. The crystal's nearest neighbours are 2.84 Å apart. An interstitial's clean site is the six nearest atoms of the clean cell. A Löwdin charge depends on its basis, and suits only a comparison of the two places.", "clean_core": {"atoms_unlike_the_crystal's_by_common_neighbour_analysis_in_2.84_ang_of_line": {"hcp": 4, "other": 4}}, "at_the_core": {"ang_from_the_core's_middle": 2.0, "side": "away from the extra half-plane (stretched)", "clean_site's_Voronoi_volume_percent_over_the_crystal's": 5.5, "nearest_atoms": "4 Al at 2.14–2.62 Å", "host_atoms_that_moved_over_0.3_bonds": 0, "Lowdin_charge_e": 0.12, "moment_added_to_the_cell_muB": 0.0, "atoms": ["He 0.00 0.00 0.00", "Al -1.93 -0.07 0.92", "Al 2.15 -0.02 -0.56", "Al -1.48 -0.05 -2.14", "Al 0.77 2.28 1.04", "Al 1.14 -2.38 0.61", "Al -1.24 -2.39 -0.75", "Al 0.63 2.14 -1.80", "Al 1.81 0.01 2.28", "Al -1.99 2.26 -0.51", "Al 1.08 -2.33 -2.18", "Al -1.20 -2.39 2.07", "Al -0.98 0.00 3.57", "Al 1.64 0.00 -3.39", "Al -1.99 2.28 2.33", "Al -4.11 0.09 -0.66", "Al 3.45 2.32 -0.21"]}, "in_the_perfect_crystal": {"nearest_atoms": "6 Al at 2.21–2.22 Å", "host_atoms_that_moved_over_0.3_bonds": 0, "Lowdin_charge_e": 0.14, "moment_added_to_the_cell_muB": 0.0, "atoms": ["He 0.00 0.00 0.00", "Al -0.91 -1.29 1.55", "Al 0.92 1.29 1.55", "Al 0.91 1.29 -1.55", "Al -0.91 -1.29 -1.55", "Al -1.82 1.28 -0.01", "Al 1.82 -1.28 -0.01", "Al -1.62 1.15 2.80", "Al 1.63 -1.14 2.81", "Al 1.62 -1.15 -2.82", "Al -1.63 1.15 -2.82", "Al 0.00 -3.45 -0.01", "Al 0.00 3.45 0.00", "Al -3.26 -1.15 -0.01", "Al 3.26 1.15 0.00"]}}, "run_times": ["PBEsol relaxation of the host alone in the dipole's cell, with a search for lower electronic states, in our DFT code (630 atoms): 513 s on 32 vCPUs (AMD EPYC).", "a search of a defect's sites and shapes, with the learned potential PET-MAD, 2 runs (243 to 630 atoms): 224 to 475 s each on 16 vCPUs (AMD EPYC, Intel Xeon).", "PBEsol relaxation of the defect in the dipole's cell, with a search for lower electronic states, in our DFT code, 3 runs (631 atoms): 495 to 762 s each on 32 vCPUs (AMD EPYC).", "PBEsol single point of the host alone in the dipole's cell, on a finer mesh, in our DFT code (630 atoms): 22 s on one H100.", "PBEsol single point of the defect in the dipole's cell, on a finer mesh, in our DFT code (631 atoms): 23 s on one H200.", "r²SCAN single point of the defect in the dipole's cell, with a search for lower electronic states, in our DFT code (631 atoms): 509 s on 32 vCPUs (AMD EPYC).", "r²SCAN single point of the host alone in the dipole's cell, with a search for lower electronic states, in our DFT code (630 atoms): 591 s on 32 vCPUs (AMD EPYC).", "RPBE single point of the defect in the dipole's cell, with a search for lower electronic states, in our DFT code (631 atoms): 413 s on 32 vCPUs (AMD EPYC).", "RPBE single point of the host alone in the dipole's cell, with a search for lower electronic states, in our DFT code (630 atoms): 409 s on 32 vCPUs (AMD EPYC).", "PBEsol relaxation of the host alone in the perfect supercell, with a search for lower electronic states, in our DFT code (243 atoms): 136 s on 8 vCPUs (AMD EPYC).", "PBEsol relaxation of the defect in the perfect supercell, with a search for lower electronic states, in our DFT code, 3 runs (244 atoms): 183 to 219 s each on 8 vCPUs (AMD EPYC).", "PBEsol single point of the host alone in the perfect supercell, on a finer mesh, in our DFT code (243 atoms): 67 s on 32 vCPUs (AMD EPYC).", "PBEsol single point of the defect in the perfect supercell, on a finer mesh, in our DFT code (244 atoms): 89 s on 32 vCPUs (AMD EPYC).", "r²SCAN single point of the defect in the perfect supercell, with a search for lower electronic states, in our DFT code (244 atoms): 240 s on 8 vCPUs (AMD EPYC).", "r²SCAN single point of the host alone in the perfect supercell, with a search for lower electronic states, in our DFT code (243 atoms): 176 s on 8 vCPUs (AMD EPYC).", "RPBE single point of the defect in the perfect supercell, with a search for lower electronic states, in our DFT code (244 atoms): 152 s on 8 vCPUs (AMD EPYC).", "RPBE single point of the host alone in the perfect supercell, with a search for lower electronic states, in our DFT code (243 atoms): 156 s on 8 vCPUs (AMD EPYC)."]}